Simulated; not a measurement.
{"series": "Ordered monolayers: R–C≡CH → RCC* + ½ H₂; bare Cu(100); 4.51 molecules per nm²", "what_changes": "the tail", "about": "These values are gathered from the members' own records, and the series may have further members that aren't given here. A pair of members is compared in the methods that have both. The methods disagree on it if two put it in opposite orders, each by more than any stated margin, and it's otherwise too close to tell if one is within that margin. Signs are counted likewise. A percentage is null where the mean size is within the margin. Agreement between methods doesn't show that they're right.", "quantities": [{"quantity": "the energy of the equation, per molecule, in eV", "methods_and_checks": ["Plane-wave PAW DFT in VASP 6.6.1, at 0 K with no vibrations. rev-vdW-DF2 relaxed the structures, and r²SCAN+rVV10, optB88-vdW and BEEF-vdW are single points on those. These calculations missed our marks against measured monolayers, as their changes of work function are off by 69 to 87%, mostly too negative, and their energies are unchecked. A second, harder search of 55 random layers found a packing over 0.1 eV lower for 3 of them, by up to 0.3 eV (16%). It moved their changes of work function, which depend strongly on the packing, by about 0.14 eV (12%) on average, and by up to 1.6 eV."], "members": [{"member": "R = butyl", "rev-vdW-DF2": -1.32, "r²SCAN+rVV10": -1.65, "optB88-vdW": -1.34, "BEEF-vdW": -0.76}, {"member": "R = phenyl", "rev-vdW-DF2": -1.41, "r²SCAN+rVV10": -1.78, "optB88-vdW": -1.45, "BEEF-vdW": -0.78}, {"member": "R = octyl", "rev-vdW-DF2": -1.62, "r²SCAN+rVV10": -1.96, "optB88-vdW": -1.79, "BEEF-vdW": -0.98}, {"member": "R = dodecyl", "rev-vdW-DF2": -1.96, "r²SCAN+rVV10": -2.3, "optB88-vdW": -2.27, "BEEF-vdW": -1.25}, {"member": "R = octadecyl", "rev-vdW-DF2": -2.48, "r²SCAN+rVV10": -2.83, "optB88-vdW": -3.02, "BEEF-vdW": -1.65}], "agreement": {"margin": 0.1, "all methods": {"on_each_member's_sign": {"agree": 5, "disagree": 0}, "on_each_pair's_order": {"agree": 9, "disagree": 0, "too_close_to_tell": 1}}, "r²SCAN+rVV10 against rev-vdW-DF2": {"on_each_member's_sign": {"agree": 5, "disagree": 0}, "on_each_pair's_order": {"agree": 9, "disagree": 0, "too_close_to_tell": 1}, "mean_difference": -0.346, "mean_absolute_difference_as_percent_of_the_mean_size": 19.7, "mean_absolute_difference_in_changes_between_members_as_percent_of_their_mean_size": 3.1}, "optB88-vdW against rev-vdW-DF2": {"on_each_member's_sign": {"agree": 5, "disagree": 0}, "on_each_pair's_order": {"agree": 9, "disagree": 0, "too_close_to_tell": 1}, "mean_difference": -0.216, "mean_absolute_difference_as_percent_of_the_mean_size": 12.3, "mean_absolute_difference_in_changes_between_members_as_percent_of_their_mean_size": 45.6}, "BEEF-vdW against rev-vdW-DF2": {"on_each_member's_sign": {"agree": 5, "disagree": 0}, "on_each_pair's_order": {"agree": 9, "disagree": 0, "too_close_to_tell": 1}, "mean_difference": 0.674, "mean_absolute_difference_as_percent_of_the_mean_size": 38.3, "mean_absolute_difference_in_changes_between_members_as_percent_of_their_mean_size": 21.6}}}, {"quantity": "the change of work function, in eV", "methods_and_checks": ["Plane-wave PAW DFT in VASP 6.6.1, at 0 K with no vibrations. rev-vdW-DF2 relaxed the structures, and r²SCAN+rVV10, optB88-vdW and BEEF-vdW are single points on those. These calculations missed our marks against measured monolayers, as their changes of work function are off by 69 to 87%, mostly too negative, and their energies are unchecked. A second, harder search of 55 random layers found a packing over 0.1 eV lower for 3 of them, by up to 0.3 eV (16%). It moved their changes of work function, which depend strongly on the packing, by about 0.14 eV (12%) on average, and by up to 1.6 eV."], "members": [{"member": "R = butyl", "rev-vdW-DF2": -1.73, "r²SCAN+rVV10": -1.76, "optB88-vdW": -1.68, "BEEF-vdW": -1.6}, {"member": "R = phenyl", "rev-vdW-DF2": -1.59, "r²SCAN+rVV10": -1.63, "optB88-vdW": -1.57, "BEEF-vdW": -1.44}, {"member": "R = octyl", "rev-vdW-DF2": -1.75, "r²SCAN+rVV10": -1.8, "optB88-vdW": -1.7, "BEEF-vdW": -1.63}, {"member": "R = dodecyl", "rev-vdW-DF2": -1.74, "r²SCAN+rVV10": -1.79, "optB88-vdW": -1.71, "BEEF-vdW": -1.62}, {"member": "R = octadecyl", "rev-vdW-DF2": -1.75, "r²SCAN+rVV10": -1.8, "optB88-vdW": -1.66, "BEEF-vdW": -1.63}], "agreement": {"margin": 0.3, "all methods": {"on_each_member's_sign": {"agree": 5, "disagree": 0}, "on_each_pair's_order": {"agree": 0, "disagree": 0, "too_close_to_tell": 10}}, "r²SCAN+rVV10 against rev-vdW-DF2": {"on_each_member's_sign": {"agree": 5, "disagree": 0}, "on_each_pair's_order": {"agree": 0, "disagree": 0, "too_close_to_tell": 10}, "mean_difference": -0.044, "mean_absolute_difference_as_percent_of_the_mean_size": 2.6, "mean_absolute_difference_in_changes_between_members_as_percent_of_their_mean_size": null}, "optB88-vdW against rev-vdW-DF2": {"on_each_member's_sign": {"agree": 5, "disagree": 0}, "on_each_pair's_order": {"agree": 0, "disagree": 0, "too_close_to_tell": 10}, "mean_difference": 0.048, "mean_absolute_difference_as_percent_of_the_mean_size": 2.8, "mean_absolute_difference_in_changes_between_members_as_percent_of_their_mean_size": null}, "BEEF-vdW against rev-vdW-DF2": {"on_each_member's_sign": {"agree": 5, "disagree": 0}, "on_each_pair's_order": {"agree": 0, "disagree": 0, "too_close_to_tell": 10}, "mean_difference": 0.128, "mean_absolute_difference_as_percent_of_the_mean_size": 7.5, "mean_absolute_difference_in_changes_between_members_as_percent_of_their_mean_size": null}}}]}